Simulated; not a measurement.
{"material": "Fddd Sc₂Se₃(001) on P-4m2 Ga₂AsP(100) [zincblende (110)]", "family": "junctions of semiconductors and insulators", "design": {"substrate": "Ga2AsP", "film": "Sc2Se3", "fit": 1}, "method": "One abrupt interface between two stoichiometric slabs in vacuum, at 0 K, with the film strained to the substrate. Indices are on the axes of each space group's standard setting. Each crystal was relaxed beforehand in r²SCAN+rVV10 in VASP. The learned potential PET-MAD ranked its faces and endings, and with D3 chose the arrangement, and but for magnetic metals and some other magnets set the film's thinning and inner displacements and each slab's far face, which DFT holds as they are. r²SCAN+rVV10 in our DFT code (PAW, 480 eV, dipole correction) relaxed up to 6 Å on each side of the interface, and the same atoms of each slab alone, for up to three pairs of endings. The values are those of the pair with the highest work of separation less the cost of its two cuts, which is the potential's less what the bare slabs gain in DFT. Band edges are those of the unstrained bulk crystals in HSE06, plus any spin–orbit shift from r²SCAN in VASP, lined up by the atoms' potentials in each slab's middle, and followed to the interface along any field there.", "check_against_measurements": {"summary": "The valence offsets were compared with published measurements on 103 pairs, whatever face was measured, and the conduction offsets on 40, many of them derived from measured gaps. They were 0.91 and 0.93 eV off (root mean square). Half of the valence offsets were within 0.38 eV, but 19 missed by over 1 eV, and the worst by 3.9 eV. Sorted afterwards, those with a face that is said to be made neutral by a partly filled plane, or with a warning of a field, did no better than predicting no change, and those with a gap of over 6 eV were about 1.2 eV off. The work and the dipole are unchecked. About a fifth of the library was added after this comparison: most of its magnets, ordered alloys and semimetals, every crystal of over 24 atoms, and those with Pr, Nd or a noble gas.", "properties": {"valence offset": {"bar": "missed, with a mean error in a change of 0.92 eV, against a bar of 0.35 and 1.76 for predicting no change", "least_change_taken_as_resolved": "0.95 eV"}, "conduction offset": {"bar": "missed, with a mean error in a change of 0.70 eV, against a bar of 0.35 and 1.42 for predicting no change", "least_change_taken_as_resolved": "0.95 eV"}}}, "known_limit": "Our DFT code often warns that a k-mesh, which is shifted off Γ, lacks the crystal's symmetry. For 107 bulk crystals with that warning, the HSE06 gaps were within 0.1 eV of VASP's. Its effect on the slabs is untested.", "warnings": ["Under this face, Ga₂AsP's ordered cell has planes with unlike shares of As and P, where a random alloy's are alike. So its bare levels and the values belong to this ordering and ending, and needn't be the alloy's.", "Ga₂AsP is a small ordered cell, which stands for a crystal whose mixed atoms are usually disordered. Its gap and band edges may differ from a random one's by a few tenths of an eV.", "Nothing tests how far the two crystals would react in time, or whether this interface could be grown. Other faces, endings or oxygen contents can give very different values."], "substrate": {"formula": "Ga2AsP", "space_group": "P-4m2", "lattice_lengths_A": [3.912, 3.912, 5.561], "face": "(100)", "cells_in_the_ending": 1, "outer_planes_before_relaxing": "GaP, GaAs at 2.0 Å", "on_the_relaxed_bare_face": "each element's outermost atom lies at a depth of 0.0 Å for P, 0.5 Å for Ga and 2.1 Å for As", "hse06_gap_eV": 1.76, "r2scan_rvv10_gap_without_spin_orbit_coupling_eV": 1.45, "spin_orbit_coupling_included": true, "bare_ionisation_energy_eV": 5.4, "bare_electron_affinity_eV": 3.64}, "film": {"formula": "Sc2Se3", "space_group": "Fddd", "lattice_lengths_A": [7.689, 10.84, 23.003], "face": "(001)", "cells_in_the_ending": 1, "outer_planes_before_relaxing": "ScSe₂, Sc₂Se₂ at 1.9 Å", "on_the_relaxed_bare_face": "each element's outermost atom lies at a depth of 0.0 Å for Se and 0.3 Å for Sc", "note": "The lattice lengths are the unstrained crystal's, and the bare levels the strained film's.", "hse06_gap_eV": 1.25, "r2scan_rvv10_gap_without_spin_orbit_coupling_eV": 0.9, "spin_orbit_coupling_included": true, "bare_ionisation_energy_eV": 5.52, "bare_electron_affinity_eV": 4.27}, "fit": "1 cell of Sc₂Se₃(001) on 2 of Ga₂AsP(100), with [1-10] along [011], in 43.5 Å² and 88 atoms; the film is strained by +2.6% and +1.8% in the plane and −0.8% along its normal", "values": {"valence_offset_eV": -0.53, "conduction_offset_eV": -1.05, "work_of_separation_J_per_m2": 1.14, "shortest_distance_across_A": 2.48, "interface_dipole_eV": -0.41, "alignment": "staggered (type II), with the lower conduction edge in Sc₂Se₃ and the higher valence edge in Ga₂AsP"}, "standard_errors": {}, "definitions": {"valence_offset_eV": "The film's valence edge less the substrate's.", "conduction_offset_eV": "The film's conduction edge less the substrate's.", "work_of_separation_J_per_m2": "The energy to part the interface into two relaxed slabs, with the film still strained.", "shortest_distance_across_A": "The shortest distance between an atom of the substrate and one of the film.", "interface_dipole_eV": "How far joining raises the film's levels against the substrate's, from where a common vacuum level puts them."}, "search": ["the learned potential PET-MAD, with D3's dispersion, relaxed 32 placings of 2 pairs of endings, and has a work of separation of 1.17 J/m² for this one", "Ga₂AsP ends, before relaxing and in one cell of its face, in GaP, GaAs at 2.0 Å", "Sc₂Se₃ ends, before relaxing and in one cell of its face, in ScSe₂, Sc₂Se₂ at 1.9 Å", "Ga₂AsP's indices are on its ordered cell's axes, and its (100) is the (110) face of its parent zincblende"], "other_endings": ["in the same DFT with Ga₂AsP ending in GaAs, GaP at 2.0 Å, which ranks 0.10 J/m² behind: valence offset −0.50 eV, conduction offset −1.01 eV, dipole −0.36 eV and work of separation 1.05 J/m², with a bare ionisation energy of 5.38 eV for Ga₂AsP and Se–Ga nearest across (its joined cell's furthest atom, of Ga, moved 0.37 Å)"], "bonding": "shortest distance across 2.48 Å (Se–Ga, the film's atom first); contacts within 1.17 times their covalent radii and 0.7 Å of both atoms' shortest: Se–Ga 4.6 per nm² at 2.48–2.57 Å, Sc–P 4.6 per nm² at 2.75 Å, Sc–Ga 2.3 per nm² at 2.92 Å", "structure": {"cell_A": [[3.912, 5.561, 0.0], [-3.912, 5.561, 0.0], [0.0, 0.0, 60.48]], "symbols": "Ga As Ga P Ga As Ga P Ga As Ga P Ga As Ga P Ga As Ga P Ga As Ga P Ga As Ga P Ga As Ga P Ga As Ga P Ga As Ga P Ga As Ga P Ga As Ga P Sc Se Se Sc Se Se Sc Se Se Sc Sc Se Se Sc Se Se Sc Se Se Sc Sc Se Se Sc Se Se Sc Se Se Sc Sc Se Se Sc Se Se Sc Se Se Sc", "substrate_atoms": 48, "positions_from_the_learned_potential_A": [[1.96, 4.55, 8.64], [0.0, 0.17, 7.91], [0.01, 1.43, 10.03], [-1.95, 8.34, 10.17], [1.96, 4.15, 12.12], [0.0, 0.04, 12.07], [0.0, 1.44, 14.05], [-1.96, 8.34, 14.05], [1.96, 4.12, 16.01], [0.0, 0.0, 16.01], [0.0, 1.44, 17.96], [-1.96, 8.34, 17.96], [1.96, 4.12, 19.92], [0.0, 0.0, 19.92], [0.0, 1.44, 21.88], [-1.96, 8.34, 21.88], [1.96, 4.12, 23.83], [0.0, 0.0, 23.83], [-0.0, 1.45, 25.8], [-1.95, 8.35, 25.78], [2.02, 4.11, 27.77], [-0.0, 0.07, 27.8], [-0.01, 1.65, 29.69], [-1.88, 8.44, 29.76], [-1.96, 4.55, 8.64], [0.0, 5.73, 7.91], [0.01, 7.0, 10.03], [-1.95, 2.78, 10.17], [-1.95, 4.15, 12.12], [0.0, 5.6, 12.07], [-0.0, 7.0, 14.05], [1.96, 8.34, 14.05], [-1.96, 4.12, 16.01], [-0.0, 5.56, 16.01], [-0.0, 7.0, 17.96], [1.96, 8.34, 17.96], [-1.96, 4.12, 19.92], [-0.0, 5.56, 19.92], [-0.0, 7.0, 21.88], [1.96, 8.34, 21.88], [-1.96, 4.12, 23.83], [-0.0, 5.56, 23.83], [-0.0, 6.99, 25.78], [1.94, 8.34, 25.78], [-2.03, 4.11, 27.77], [-0.01, 5.44, 27.65], [-0.01, 7.01, 29.42], [1.86, 8.43, 29.76], [-1.96, 5.96, 52.21], [1.96, 2.97, 52.57], [-1.97, 3.4, 52.57], [-0.01, 3.18, 50.75], [-0.04, 0.38, 50.6], [0.03, 5.98, 50.6], [-0.0, 8.74, 50.74], [-1.92, 3.25, 48.81], [1.92, 3.11, 48.81], [-1.96, 5.96, 48.71], [-0.0, 3.18, 46.86], [-0.05, 5.91, 46.84], [0.04, 0.46, 46.84], [1.95, 5.96, 45.01], [1.92, 3.18, 44.98], [-1.92, 3.18, 44.98], [-1.96, 5.96, 44.94], [-0.05, 0.46, 43.11], [0.04, 5.91, 43.11], [-0.0, 3.18, 43.09], [1.96, 5.96, 41.16], [-1.92, 3.13, 41.14], [1.91, 3.24, 41.14], [-0.0, 8.74, 39.31], [0.04, 5.96, 39.27], [-0.04, 0.4, 39.27], [-0.0, 3.18, 39.24], [1.99, 3.24, 37.41], [-2.0, 3.13, 37.41], [1.95, 5.96, 37.38], [-0.01, 8.75, 35.48], [-0.04, 0.34, 35.44], [0.02, 6.02, 35.45], [-1.94, 5.99, 33.61], [-2.0, 3.2, 33.61], [1.98, 3.16, 33.61], [1.93, 5.99, 33.57], [-0.02, 5.94, 31.74], [0.0, 0.29, 31.77], [-0.01, 8.73, 31.75]], "relaxed_positions_A": [[1.96, 4.55, 8.64], [0.0, 0.17, 7.91], [0.01, 1.43, 10.03], [-1.95, 8.34, 10.17], [1.96, 4.15, 12.12], [0.0, 0.04, 12.07], [0.0, 1.44, 14.05], [-1.96, 8.34, 14.05], [1.96, 4.12, 16.01], [0.0, 0.0, 16.01], [0.0, 1.44, 17.96], [-1.96, 8.34, 17.96], [1.96, 4.12, 19.92], [0.0, 0.0, 19.92], [0.0, 1.44, 21.88], [-1.96, 8.34, 21.88], [1.96, 4.12, 23.83], [0.0, 0.0, 23.83], [-0.0, 1.45, 25.8], [-1.94, 8.34, 25.79], [2.02, 4.1, 27.76], [-0.0, 0.07, 27.8], [-0.0, 1.65, 29.69], [-1.88, 8.43, 29.76], [-1.96, 4.55, 8.64], [0.0, 5.73, 7.91], [0.01, 7.0, 10.03], [-1.95, 2.78, 10.17], [-1.95, 4.15, 12.12], [0.0, 5.6, 12.07], [0.0, 7.0, 14.05], [1.96, 8.34, 14.05], [-1.96, 4.12, 16.01], [0.0, 5.56, 16.01], [0.0, 7.0, 17.96], [1.96, 8.34, 17.96], [-1.96, 4.12, 19.92], [0.0, 5.56, 19.92], [0.0, 7.0, 21.88], [1.96, 8.34, 21.88], [-1.96, 4.12, 23.83], [0.0, 5.56, 23.83], [-0.0, 6.99, 25.77], [1.94, 8.34, 25.79], [-2.03, 4.1, 27.76], [-0.01, 5.43, 27.66], [-0.01, 7.0, 29.41], [1.86, 8.43, 29.76], [-1.96, 5.97, 52.22], [1.96, 2.98, 52.59], [-1.97, 3.41, 52.59], [-0.01, 3.19, 50.77], [-0.04, 0.39, 50.61], [0.03, 5.99, 50.62], [-0.0, 8.75, 50.75], [-1.92, 3.26, 48.83], [1.92, 3.12, 48.83], [-1.96, 5.97, 48.73], [-0.0, 3.19, 46.88], [-0.05, 5.92, 46.86], [0.04, 0.47, 46.86], [1.95, 5.97, 45.03], [1.92, 3.19, 44.99], [-1.92, 3.19, 44.99], [-1.96, 5.97, 44.96], [-0.05, 0.47, 43.13], [0.04, 5.92, 43.13], [-0.0, 3.19, 43.1], [1.96, 5.97, 41.18], [-1.92, 3.14, 41.15], [1.91, 3.24, 41.15], [-0.0, 8.75, 39.32], [0.04, 5.97, 39.29], [-0.04, 0.41, 39.29], [-0.0, 3.19, 39.26], [1.99, 3.25, 37.43], [-2.0, 3.14, 37.43], [1.95, 5.97, 37.4], [-0.0, 8.76, 35.48], [-0.04, 0.34, 35.46], [0.03, 6.04, 35.47], [-1.94, 6.0, 33.63], [-1.99, 3.21, 33.62], [1.98, 3.17, 33.62], [1.93, 6.0, 33.58], [-0.02, 5.96, 31.76], [0.01, 0.31, 31.78], [-0.01, 8.75, 31.74]], "largest_force_eV_per_A": 0.035}, "run_times": ["structure search with the learned potential PET-MAD and D3 (88 atoms): 167 s on 16 vCPUs (AMD EPYC).", "r²SCAN+rVV10 potentials and edges of a bulk crystal in our DFT code, 2 runs (4 to 20 atoms): 7 to 9 s each on 16 vCPUs (AMD EPYC, Intel Xeon).", "HSE06 band edges of a bulk crystal in our DFT code (4 atoms): 6 s on 16 vCPUs (AMD EPYC).", "HSE06 band edges of a bulk crystal in our DFT code (20 atoms): 35 s on 60 vCPUs (AMD EPYC).", "r²SCAN+rVV10 relaxation of a slab in our DFT code, 5 runs (40 to 88 atoms): 69 to 308 s each on 16 vCPUs (AMD EPYC, Intel Xeon).", "r²SCAN+rVV10 single point of a slab in our DFT code, 5 runs (40 to 88 atoms): 18 to 163 s each on 16 vCPUs (AMD EPYC, Intel Xeon)."]}